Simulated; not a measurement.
{"property": "segregation of a dopant, solute or vacancy to a planar fault", "host": "SiC", "host_structure": "zinc-blende", "fault": "antiphase boundary on (1 1 0)", "guest": "Se on a site of Si, neutral", "series": ["Guests on sites of Si at the antiphase boundary on (1 1 0) in zinc-blende SiC"], "definition": "A segregation energy is that of the cell with the guest at a site, less that with it at the reference, 8.5 Å from the fault's middle. A negative one means that the fault binds the guest. The two elements change places across the boundary, so that as built like atoms bond, as many of each. As the clean fault relaxed, its two sides moved 0.4 Å sideways from the ideal structure's. The record is for this charge alone, which needn't be the stable one.", "method": "r²SCAN, with plane waves and PAW, in a fixed periodic cell of 352 sites, in which the faults lie 17 Å apart and the guest 10.7 Å from its images. The learned potential PET-MAD, which knows no charge, relaxed 23 starts, with the guest or its neighbours pushed off each site. r²SCAN relaxed every atom, from each ideal site, and from six pushes of the guest or a neighbour, shaken and without symmetry. The plane waves faded out smoothly about a cutoff of 450 eV, with Gaussian smearing of 0.01 eV, and energies are taken to zero width. The k-mesh was 2×2×1, shifted off Γ. The DFT code's search for lower electronic states ran on each final structure, and included magnetic ones. HSE06 and PBEsol repeated the main sites as single points on r²SCAN's structures, at 390 and 390 eV. The structures were scaled by 1.000 for PBEsol, which brings the pure host to that functional's own volume. There is no spin–orbit coupling, and no vibration or temperature. Neighbours are listed out to 2.30 Å, or to 1.22 times the nearest one's distance if that is more.", "known_errors": "No segregation energy has been checked against a measurement. Wider or longer cells moved ten guests' energies by 0.003 eV (3%) on average, and at most by 0.019. A search with about three times the starts, and harder shakes, changed one of 32 cases drawn at random by over 0.01 eV: an interstitial H, by 0.08. None of those guests had a lone pair.", "doubts": ["Some of these results are doubtful; see the notes after them."], "segregation_energy_on_the_site_nearest_the_fault's_middle_eV": {"r2SCAN": -1.994, "HSE06": -2.08, "PBEsol": -1.848}, "agreement": "The methods agree on the sign. They span 0.232, or 12% of their mean size.", "sites": [{"height_ang": -0.87, "segregation_energy_eV": {"r2SCAN": -1.994, "HSE06": -2.08, "PBEsol": -1.848}, "r2SCAN": {"without_the_guest": {"neighbours_ang": "1 C at 1.869, 2 C at 1.894, 1 Si at 2.290"}, "neighbours_ang": "1 C at 1.936, 1 C at 2.035, 1 Si at 2.337", "move_off_the_site_ang": 0.09, "gap_on_a_mesh_that_misses_the_band_edges_eV": 0.47}}, {"height_ang": -2.32, "segregation_energy_eV": {"r2SCAN": -1.317, "HSE06": -1.379, "PBEsol": -1.26}, "r2SCAN": {"without_the_guest": {"neighbours_ang": "2 C at 1.884, 1 C at 1.900, 1 C at 1.925"}, "neighbours_ang": "2 C at 1.955, 1 C at 1.967", "move_off_the_site_ang": 0.07, "gap_on_a_mesh_that_misses_the_band_edges_eV": 0.3}}, {"height_ang": -3.91, "segregation_energy_eV": {"r2SCAN": -0.081}, "r2SCAN": {"without_the_guest": {"neighbours_ang": "1 C at 1.866, 1 C at 1.881, 2 C at 1.886"}, "neighbours_ang": "3 C at 1.967, 1 C at 2.292", "move_off_the_site_ang": 0.41, "gap_on_a_mesh_that_misses_the_band_edges_eV": 0.58}}, {"height_ang": -5.43, "segregation_energy_eV": {"r2SCAN": -0.083}, "r2SCAN": {"without_the_guest": {"neighbours_ang": "2 C at 1.886, 1 C at 1.891, 1 C at 1.899"}, "neighbours_ang": "3 C at 1.955", "move_off_the_site_ang": 0.13, "gap_on_a_mesh_that_misses_the_band_edges_eV": 0.19}}, {"height_ang": -6.98, "segregation_energy_eV": {"r2SCAN": 0.044}, "r2SCAN": {"without_the_guest": {"neighbours_ang": "2 C at 1.882, 2 C at 1.887"}, "neighbours_ang": "3 C at 1.953, 1 C at 2.380", "move_off_the_site_ang": 0.45, "gap_on_a_mesh_that_misses_the_band_edges_eV": 0.7}}, {"height_ang": 8.52, "role": "the reference", "stands_at_eV": 0.0, "r2SCAN": {"without_the_guest": {"neighbours_ang": "4 C at 1.888"}, "neighbours_ang": "1 C at 1.955, 2 C at 1.962, 1 C at 2.321", "move_off_the_site_ang": 0.09, "moment_muB": 0.15, "gap_on_a_mesh_that_misses_the_band_edges_eV": 0.0}}], "relaxation_volume_at_the_reference_from_the_cell's_pressure_r2SCAN_ang3": 6.3, "clean_fault_r2SCAN": {"energy_mJ_per_m2": 2265, "expansion_along_the_normal_ang": 0.091, "volume_for_each_site_ang3": 10.39}, "perfect_crystal_r2SCAN": {"space_group": "F-43m (216)", "unstrained_cell_to_which_the_indices_refer": {"a_ang": 4.356, "b_ang": 4.356, "c_ang": 4.356, "alpha": 90.0, "beta": 90.0, "gamma": 90.0}, "bulk_modulus_at_fixed_shape_and_sites_GPa": 227, "unstrained_gap_eV": 1.72}, "structures_r2SCAN": {"about": "The atoms are those nearest the guest, in Å from it, with z along the fault's normal.", "cell_ang": [[6.161, -8.713, 0.0], [6.161, 8.713, 0.0], [0.0, 0.0, 34.066]], "at_a_height_of_-0.87_ang": ["Se 0.000 0.000 0.000", "C 0.012 -1.072 -1.612", "C 1.629 1.213 0.123", "Si 0.037 -1.506 1.787", "C -2.056 1.617 0.231", "C 1.555 1.857 1.564", "C -1.505 1.878 1.661", "Si -1.595 -2.087 -1.490", "Si 1.551 -2.119 -1.504", "Si -0.041 0.116 -3.082", "Si 3.095 0.052 -0.032", "Si 1.501 2.295 -1.501", "Si -3.175 0.172 -0.012", "Si -1.634 2.334 -1.435", "C 0.005 -0.340 3.207", "C -1.542 -2.472 1.553", "C 1.554 -2.531 1.581", "Si 0.003 2.952 1.724"], "at_the_reference": ["Se 0.000 0.000 0.000", "C 0.000 1.156 -1.576", "C 1.624 -1.102 0.025", "C -1.624 -1.102 0.025", "C 0.000 1.347 1.890", "Si 1.556 -2.166 -1.524", "Si -1.556 -2.166 -1.523", "Si 0.000 0.019 -3.087", "Si 1.544 -2.130 1.639", "Si -1.544 -2.130 1.639", "Si 1.568 2.252 -1.467", "Si -1.569 2.252 -1.467", "Si 3.115 0.081 0.071", "Si -3.115 0.081 0.071", "Si 1.563 2.290 1.658", "Si -1.563 2.290 1.658", "Si 0.000 0.086 3.234"]}, "notes_on_the_results": {"doubts": ["The two farthest sites differ by 0.044 eV, or 2% of the largest energy near the fault, so the reference is that uncertain.", "At some sites the cell has almost no gap, so a level is partly filled, and the guest needn't have the cell's charge."]}, "run_times": ["r²SCAN relaxation of the perfect crystal, in the DFT code (2 atoms): 8 s on 8 vCPUs (AMD EPYC).", "a search of a boundary's structures on the learned potential PET-MAD (44 atoms): 53 s on 16 vCPUs (Intel Xeon).", "r²SCAN relaxation of a fault, with single points of it and of the perfect crystal, in the DFT code (44 atoms): 201 s on 16 vCPUs (AMD EPYC).", "a search of a guest's sites and forms on the learned potential PET-MAD (352 atoms): 240 s on 16 vCPUs (AMD EPYC).", "r²SCAN runs of the wide cell without a guest, in the DFT code, 2 runs (352 atoms): 33 to 88 s each on 16 vCPUs (AMD EPYC, Intel Xeon 6975P-C).", "r²SCAN relaxation and single point of a guest at one site, in the DFT code, 42 runs (352 atoms): 525 to 13,892 s each on 16 vCPUs (AMD EPYC, AMD EPYC 9755, Intel Xeon).", "HSE06 single points on r²SCAN's structures, in the DFT code (352 atoms): 68 s on one H100.", "PBEsol search for the perfect crystal's volume, in the DFT code (2 atoms): 3 s on 8 vCPUs (AMD EPYC).", "PBEsol single points on r²SCAN's structures, in the DFT code, 3 runs (352 atoms): 882 to 1,454 s each on 16 vCPUs (Intel Xeon)."]}